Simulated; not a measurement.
{"series": "Adsorption of O2 on GaN(10-10)", "what_changes": "how the surface is ended", "about": "These values are gathered from the members' own records, and the series may have further members that aren't given here. A pair of members is compared in the methods that have both. The methods disagree on it if two put it in opposite orders, each by more than any stated margin, and it's otherwise too close to tell if one is within that margin. Signs are counted likewise. A percentage is null where the mean size is within the margin. Agreement between methods doesn't show that they're right.", "quantities": [{"quantity": "adsorption energy, in eV", "methods_and_checks": ["Plane-wave PAW DFT, with one adsorbate in a periodic slab's cell. A learned potential proposed the poses, r²SCAN+rVV10 relaxed the best, and the other functionals took its lowest structure, which they relaxed again on metals and left as it was elsewhere, so another form may be lower in them. Each value is for the lowest structure found in which the adsorbate stays whole, counted from the clean slab and the free adsorbate, and is negative for binding. A member that reacted in every start, or in effect in its lowest structure, is missing. Reactions weren't searched for and no barrier was calculated, so a member with no remark on a lower product may be only metastable too. Members can also differ in their cell, as each one's coverage shows, and unlike surfaces in their slab's thickness and in how fully they're ended."], "members": [{"member": "bare GaN(10-10)", "note": "1.0 per nm²; O bonded to the surface's Ga at 1.86 Å; its class is unchecked against measurements", "r²SCAN+rVV10": -0.68, "rev-vdW-DF2": -0.75, "RPBE-D3": -0.44, "HSE06-D3": -0.65, "ωB97M-V": -0.84}, {"member": "GaN(10-10), with one F on each top Ga and one H on each top N", "note": "1.0 per nm²; no bond to the surface; the search also met a lower product of a reaction, at -1.06 eV in r²SCAN+rVV10; its class is unchecked against measurements", "r²SCAN+rVV10": -0.2, "rev-vdW-DF2": -0.14, "RPBE-D3": -0.14, "HSE06-D3": -0.15, "ωB97M-V": -0.19}, {"member": "GaN(10-10), with one NH₂ on each top Ga and one H on each top N", "note": "1.0 per nm²; no bond to the surface; its class is unchecked against measurements", "r²SCAN+rVV10": -0.15, "rev-vdW-DF2": -0.12, "RPBE-D3": -0.12, "HSE06-D3": -0.1, "ωB97M-V": -0.13}, {"member": "GaN(10-10), with one OH on each top Ga and one H on each top N", "note": "1.0 per nm²; no bond to the surface; its class is unchecked against measurements", "r²SCAN+rVV10": -0.18, "rev-vdW-DF2": -0.12, "RPBE-D3": -0.12, "HSE06-D3": -0.12, "ωB97M-V": -0.16}], "agreement": {"margin": 0.05, "all methods": {"on_each_member's_sign": {"agree": 4, "disagree": 0}, "on_each_pair's_order": {"agree": 3, "disagree": 0, "too_close_to_tell": 3}}, "rev-vdW-DF2 against r²SCAN+rVV10": {"on_each_member's_sign": {"agree": 4, "disagree": 0}, "on_each_pair's_order": {"agree": 3, "disagree": 0, "too_close_to_tell": 3}, "mean_difference": 0.02, "mean_absolute_difference_as_percent_of_the_mean_size": 18.2, "mean_absolute_difference_in_changes_between_members_as_percent_of_their_mean_size": 26.1}, "RPBE-D3 against r²SCAN+rVV10": {"on_each_member's_sign": {"agree": 4, "disagree": 0}, "on_each_pair's_order": {"agree": 3, "disagree": 0, "too_close_to_tell": 3}, "mean_difference": 0.0975, "mean_absolute_difference_as_percent_of_the_mean_size": 32.2, "mean_absolute_difference_in_changes_between_members_as_percent_of_their_mean_size": 39.1}, "HSE06-D3 against r²SCAN+rVV10": {"on_each_member's_sign": {"agree": 4, "disagree": 0}, "on_each_pair's_order": {"agree": 3, "disagree": 0, "too_close_to_tell": 3}, "mean_difference": 0.0475, "mean_absolute_difference_as_percent_of_the_mean_size": 15.7, "mean_absolute_difference_in_changes_between_members_as_percent_of_their_mean_size": 5.6}, "ωB97M-V against r²SCAN+rVV10": {"on_each_member's_sign": {"agree": 4, "disagree": 0}, "on_each_pair's_order": {"agree": 3, "disagree": 0, "too_close_to_tell": 3}, "mean_difference": -0.0275, "mean_absolute_difference_as_percent_of_the_mean_size": 17.4, "mean_absolute_difference_in_changes_between_members_as_percent_of_their_mean_size": 34.2}}}]}